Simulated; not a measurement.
{"series": "Ordered monolayers: R–OH → RO* + H*; bare tetragonal SrTiO₃(001), SrO-ended; 4.95 molecules per nm²", "what_changes": "the tail", "about": "These values are gathered from the members' own records, and the series may have further members that aren't given here. A pair of members is compared in the methods that have both. The methods disagree on it if two put it in opposite orders, each by more than any stated margin, and it's otherwise too close to tell if one is within that margin. Signs are counted likewise. A percentage is null where the mean size is within the margin. Agreement between methods doesn't show that they're right.", "quantities": [{"quantity": "the energy of the equation, per molecule, in eV", "methods_and_checks": ["Plane-wave PAW DFT in VASP 6.6.1, at 0 K with no vibrations. rev-vdW-DF2 relaxed the structures, and r²SCAN+rVV10, optB88-vdW and BEEF-vdW are single points on those. This slab is thin: with four more planes, one layer's change of work function grew by 0.29 eV (12%), and the energy moved by at most 0.05 eV (4%). These calculations missed our marks against measured monolayers, as their changes of work function are off by 69 to 87%, mostly too negative, and their energies are unchecked. A second, harder search of 55 random layers found a packing over 0.1 eV lower for 3 of them, by up to 0.3 eV (16%). It moved their changes of work function, which depend strongly on the packing, by about 0.14 eV (12%) on average, and by up to 1.6 eV."], "members": [{"member": "R = butyl", "rev-vdW-DF2": -1.45, "r²SCAN+rVV10": -1.56, "optB88-vdW": -1.66, "BEEF-vdW": -1.22}, {"member": "R = phenyl", "rev-vdW-DF2": -1.64, "r²SCAN+rVV10": -1.79, "optB88-vdW": -1.86, "BEEF-vdW": -1.32}, {"member": "R = octyl", "rev-vdW-DF2": -1.81, "r²SCAN+rVV10": -1.91, "optB88-vdW": -2.16, "BEEF-vdW": -1.5}, {"member": "R = dodecyl", "rev-vdW-DF2": -2.15, "r²SCAN+rVV10": -2.28, "optB88-vdW": -2.65, "BEEF-vdW": -1.76}, {"member": "R = octadecyl", "rev-vdW-DF2": -2.68, "r²SCAN+rVV10": -2.81, "optB88-vdW": -3.39, "BEEF-vdW": -2.2}], "agreement": {"margin": 0.1, "all methods": {"on_each_member's_sign": {"agree": 5, "disagree": 0}, "on_each_pair's_order": {"agree": 9, "disagree": 0, "too_close_to_tell": 1}}, "r²SCAN+rVV10 against rev-vdW-DF2": {"on_each_member's_sign": {"agree": 5, "disagree": 0}, "on_each_pair's_order": {"agree": 10, "disagree": 0}, "mean_difference": -0.124, "mean_absolute_difference_as_percent_of_the_mean_size": 6.4, "mean_absolute_difference_in_changes_between_members_as_percent_of_their_mean_size": 4.0}, "optB88-vdW against rev-vdW-DF2": {"on_each_member's_sign": {"agree": 5, "disagree": 0}, "on_each_pair's_order": {"agree": 10, "disagree": 0}, "mean_difference": -0.398, "mean_absolute_difference_as_percent_of_the_mean_size": 20.5, "mean_absolute_difference_in_changes_between_members_as_percent_of_their_mean_size": 43.1}, "BEEF-vdW against rev-vdW-DF2": {"on_each_member's_sign": {"agree": 5, "disagree": 0}, "on_each_pair's_order": {"agree": 9, "disagree": 0, "too_close_to_tell": 1}, "mean_difference": 0.346, "mean_absolute_difference_as_percent_of_the_mean_size": 17.8, "mean_absolute_difference_in_changes_between_members_as_percent_of_their_mean_size": 19.5}}}, {"quantity": "the change of work function, in eV", "methods_and_checks": ["Plane-wave PAW DFT in VASP 6.6.1, at 0 K with no vibrations. rev-vdW-DF2 relaxed the structures, and r²SCAN+rVV10, optB88-vdW and BEEF-vdW are single points on those. This slab is thin: with four more planes, one layer's change of work function grew by 0.29 eV (12%), and the energy moved by at most 0.05 eV (4%). These calculations missed our marks against measured monolayers, as their changes of work function are off by 69 to 87%, mostly too negative, and their energies are unchecked. A second, harder search of 55 random layers found a packing over 0.1 eV lower for 3 of them, by up to 0.3 eV (16%). It moved their changes of work function, which depend strongly on the packing, by about 0.14 eV (12%) on average, and by up to 1.6 eV."], "members": [{"member": "R = butyl", "rev-vdW-DF2": 1.83, "r²SCAN+rVV10": 2.06, "optB88-vdW": 1.86, "BEEF-vdW": 1.98}, {"member": "R = phenyl", "rev-vdW-DF2": 2.76, "r²SCAN+rVV10": 3.0, "optB88-vdW": 2.79, "BEEF-vdW": 2.92}, {"member": "R = octyl", "rev-vdW-DF2": 1.86, "r²SCAN+rVV10": 2.08, "optB88-vdW": 1.89, "BEEF-vdW": 2.0}, {"member": "R = dodecyl", "rev-vdW-DF2": 1.74, "r²SCAN+rVV10": 1.96, "optB88-vdW": 1.77, "BEEF-vdW": 1.88}, {"member": "R = octadecyl", "rev-vdW-DF2": 1.78, "r²SCAN+rVV10": 2.01, "optB88-vdW": 1.82, "BEEF-vdW": 1.93}], "agreement": {"margin": 0.3, "all methods": {"on_each_member's_sign": {"agree": 5, "disagree": 0}, "on_each_pair's_order": {"agree": 4, "disagree": 0, "too_close_to_tell": 6}}, "r²SCAN+rVV10 against rev-vdW-DF2": {"on_each_member's_sign": {"agree": 5, "disagree": 0}, "on_each_pair's_order": {"agree": 4, "disagree": 0, "too_close_to_tell": 6}, "mean_difference": 0.228, "mean_absolute_difference_as_percent_of_the_mean_size": 11.4, "mean_absolute_difference_in_changes_between_members_as_percent_of_their_mean_size": 2.4}, "optB88-vdW against rev-vdW-DF2": {"on_each_member's_sign": {"agree": 5, "disagree": 0}, "on_each_pair's_order": {"agree": 4, "disagree": 0, "too_close_to_tell": 6}, "mean_difference": 0.032, "mean_absolute_difference_as_percent_of_the_mean_size": 1.6, "mean_absolute_difference_in_changes_between_members_as_percent_of_their_mean_size": 0.9}, "BEEF-vdW against rev-vdW-DF2": {"on_each_member's_sign": {"agree": 5, "disagree": 0}, "on_each_pair's_order": {"agree": 4, "disagree": 0, "too_close_to_tell": 6}, "mean_difference": 0.148, "mean_absolute_difference_as_percent_of_the_mean_size": 7.4, "mean_absolute_difference_in_changes_between_members_as_percent_of_their_mean_size": 2.4}}}]}